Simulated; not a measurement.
{"property": "nucleation of a metal on a surface: a small cluster, flat against heaped", "metal": "Pd", "atoms": 3, "substrate": "Ta(110)", "series": ["Pd clusters on Ta(110), by the number of atoms", "Clusters of 3 atoms on Ta(110), by the metal", "Clusters of 3 Pd atoms, by the substrate"], "slab": "The slab was cut from the bulk crystal, and its lowest 48 atoms are held. Its cell has 96 atoms.", "method": "Plane-wave PAW DFT, with a dipole correction, a 3×3 k-mesh and 0.15 eV of Gaussian smearing, from which the energies are extrapolated to none. r²SCAN+rVV10 (cutoff 450 eV) chose the structures. RPBE (420 eV) and PBEsol (420 eV) relaxed those again wherever they give a value, with no wider search. Each of these has its own lattice constant. In the DFT code each final energy had a search for lower electronic states with collinear spins, which doesn't try every magnetic order. There is no spin–orbit, zero-point or thermal term, and no vibrations were calculated. The free atom is in each method's lowest state, which needn't be the real atom's.", "search": "The learned potentials PET-MAD-S v1.6.0 and PET-OMat-S v1.0.0 (with D3) relaxed 200 random, grown and altered starts, and any that split or came within 4.3 Å of its periodic image was dropped. r²SCAN+rVV10 at 450 eV on a 2×2 k-mesh shifted off Γ began to relax 8 of their low structures, and went on with 4, of which 1 had the full settings. A potential also chose some of the relaxations' steps, but every structure here ends on DFT's own forces (at most 0.06 eV/Å, or 0.08 in the other relaxed methods).", "definitions": "A cluster is heaped if an atom sits on top of others, or stands over 1.2 Å above one and clearly further from the slab, so an upright one counts. Any other is called flat, and can be tilted, puckered or even three-dimensional. Either may be a saddle. One under which a bond of the slab has parted counts apart, as reacted. Reactions, alloying and defects weren't searched for. But for their difference, the energies are of the lower of flat and heaped, and a positive binding is a gain.", "known_errors": "This method missed our own marks against measurements. In r²SCAN+rVV10, dimers' binding on metals had a median error of 47% (0.09 eV; always guessing the measured median gives 34%), too strong in 6 of 14, with the right sign in 10 of 11 changes over 0.1 eV. Lone atoms' binding, nearly all on metals, had a median error of 26% (0.53 eV; always guessing the measured median gives 15%), too strong in 21 of 26, with the right sign in 48 of 62 changes over 0.1 eV. Whether the flat cluster of six is the lower gave the observed wetting in 50 of 59 pairs, and wrongly said 'wets' in 9 and 'does not wet' in 0, while guessing that metals alone are wetted gets 50. No nitride, silica or passivated face was among these. A search of twice the effort from another seed, on 25 random pairs of this sort, ended over 0.1 eV lower for 8 of 129 structures and as much higher for 1 (by at most 1.2 eV, or 11% of that one's binding against free atoms). It found 6 forms that the first hadn't, and missed 3. With a denser mesh (and a metal one layer thicker) or a wider sheet, the binding per atom of 12 clusters of four against free atoms moved by at most 0.09 eV (2%). Heaped less flat moved by at most 0.11 eV (10% of its mean size), but for one case whose new search missed the lowest heap, by 2.0 eV.", "doubts": ["Bulk Pd is magnetic in r²SCAN+rVV10 and RPBE, which the real metal isn't."], "energies_eV": {"binding per atom, against lone adatoms": {"r²SCAN+rVV10": 0.03, "RPBE": -0.02, "PBEsol": 0.05}, "binding of the last atom, against a lone adatom": {"r²SCAN+rVV10": 0.07, "RPBE": 0.0, "PBEsol": 0.11}, "energy per atom over the bulk metal": {"r²SCAN+rVV10": -1.05, "RPBE": -1.26, "PBEsol": -0.98}, "binding per atom, against free atoms": {"r²SCAN+rVV10": 5.49, "RPBE": 4.35, "PBEsol": 5.42}}, "agreement_on_the_sign": {"binding per atom, against lone adatoms": "too close to tell, as a value is within 0.04 eV of zero"}, "forms_not_found": {"heaped": "The potentials' search gave no heaped structure, so DFT tried none."}, "structures_in_r²SCAN+rVV10": {"surface_cell_ang": [[11.41, -8.07], [7.61, 10.76]], "flat": {"shape": "a line", "raised_atoms": 0, "distances_between_neighbours_ang": [2.87, 2.87], "each_atom's_nearest_in_the_slab_ang": ["Ta 2.56, Ta 2.58, Ta 2.94", "Ta 2.59, Ta 2.59, Ta 2.97", "Ta 2.56, Ta 2.58, Ta 2.95"], "heights_over_the_clean_slab's_highest_atom_but_H_ang": [1.93, 1.96, 1.93], "largest_move_of_a_slab_atom_but_H_ang": 0.11, "bader_charge_e": -2.17, "atoms'_Hirshfeld_moments_muB": [0.0, 0.0, 0.0], "moment_of_the_cell_muB": 0.0, "work_function_eV": 4.69, "binding_within_the_cluster_lifted_off_and_frozen_eV": 2.16, "binding_of_that_frozen_cluster_to_the_slab_eV": 14.32, "distance_to_its_periodic_image_ang": 9.9, "atoms_from_its_middle_ang": ["Pd -0.91 2.72 -0.01", "Pd 0.00 0.00 0.02", "Pd 0.91 -2.72 -0.01"], "nearest_slab_atoms_ang": ["Ta -0.05 -4.11 -1.93", "Ta 0.03 4.13 -1.93", "Ta -1.94 1.27 -1.88", "Ta 1.91 -1.25 -1.88", "Ta -0.98 -1.44 -1.89", "Ta 0.96 1.46 -1.89", "Ta 2.81 -3.98 -1.87", "Ta -2.83 4.00 -1.87"]}}, "lone_adatom": {"binding_against_the_free_atom_eV": {"r²SCAN+rVV10": 5.46, "RPBE": 4.37, "PBEsol": 5.37}, "in_r²SCAN+rVV10": {"each_atom's_nearest_in_the_slab_ang": ["Ta 2.56, Ta 2.56, Ta 2.93, Ta 2.94"], "heights_over_the_clean_slab's_highest_atom_but_H_ang": [1.9], "largest_move_of_a_slab_atom_but_H_ang": 0.08, "bader_charge_e": -0.8, "atoms'_Hirshfeld_moments_muB": [0.0], "moment_of_the_cell_muB": 0.0, "work_function_eV": 4.85}}, "free_atom's_unpaired_electrons": {"r²SCAN+rVV10": 0.0, "RPBE": 0.0, "PBEsol": 0.0}, "bulk_metal_cohesive_energy_eV": {"r²SCAN+rVV10": 4.44, "RPBE": 3.09, "PBEsol": 4.44}, "clean_slab_in_r²SCAN+rVV10": {"work_function_eV": 4.99}, "other_runs": "Those of the lone adatom, the clean slab and the other references are in this pair's record of two atoms, and each smaller cluster's in its own.", "run_times": ["search for a cluster's structures on the learned potential PET-MAD-S v1.6.0 (99 atoms): 517 s on 8 vCPUs (AMD EPYC).", "search for a cluster's structures on the learned potential PET-OMat-S v1.0.0 (99 atoms): 325 s on 8 vCPUs (AMD EPYC).", "r²SCAN+rVV10 points of a first look at a cluster (first steps chosen on PET-MAD-S v1.6.0, corrected to them), in the DFT code, 3 runs (99 atoms): 364 to 597 s each on 8 vCPUs (AMD EPYC).", "r²SCAN+rVV10 points of a first look at a cluster (first steps chosen on PET-OMat-S v1.0.0, corrected to them), in the DFT code, 5 runs (99 atoms): 490 to 707 s each on 8 vCPUs (AMD EPYC, Intel Xeon).", "r²SCAN+rVV10 points that relax a cluster (first steps chosen on PET-MAD-S v1.6.0, corrected to them), in the DFT code, 2 runs (99 atoms): 241 to 1,184 s each on 8 vCPUs (AMD EPYC, Intel Xeon).", "r²SCAN+rVV10 points that relax a cluster, with the search for lower states (first steps chosen on PET-MAD-S v1.6.0, corrected to them), in the DFT code (99 atoms): 1,975 s on 32 vCPUs (Intel Xeon).", "RPBE points that relax a cluster, with the search for lower states (first steps chosen on PET-MAD-S v1.6.0, corrected to them), in the DFT code (99 atoms): 458 s on 32 vCPUs (AMD EPYC).", "PBEsol points that relax a cluster, with the search for lower states (first steps chosen on PET-MAD-S v1.6.0, corrected to them), in the DFT code (99 atoms): 623 s on 32 vCPUs (Intel Xeon).", "r²SCAN+rVV10 single points of a cluster lifted off its slab, with the search for lower states, in the DFT code (3 atoms): 60 s on 8 vCPUs (AMD EPYC 9755)."]}